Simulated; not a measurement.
{"formula": "FrGdHgSe3", "space_group": "Cmcm", "property": "altermagnetism and spin splitting", "method": {"name": "r²SCAN+rVV10", "program": "dft", "known_error": "Its classing of a given order agreed with a second analysis for all 137 antiferromagnets in our tests, so it is as sure as the calculated order and structure."}, "notes": ["The values leave out spin–orbit coupling.", "The remaining notes are on the crystal's structure and ground state.", "Nearly all the compounds of Fr from which the hull is built are copies of like elements' compounds, so a missing competing phase is likelier than usual.", "The gap in r²SCAN+rVV10 is typically 20 to 30% too narrow, by our tests.", "With spin–orbit coupling a gap in r²SCAN+rVV10 is usually too narrow, so it needn't be nearer the real one than the gap without.", "r²SCAN+rVV10 can choose the wrong magnetic order, or give one to a crystal that really has none."], "caution": "The crystal's structure or ground state is in some doubt; see the notes after the results.", "structure": {"cell": {"a": 4.277, "b": 16.136, "c": 11.111}, "sites": [["Fr", "4c", 0, 0.257, 0.25], ["Gd", "4a", 0, 0, 0], ["Hg", "4c", 0, 0.548, 0.25], ["Se", "4c", 0, 0.9417, 0.25], ["Se", "8f", 0, 0.3793, 0.5414]], "relaxed_in": "r²SCAN+rVV10", "starting_structure": "a guess, made by putting other elements into another crystal's structure, with its cell estimated from like compounds, by learned potentials and a fit to DFT's volumes"}, "values": {"is_altermagnet": false, "largest_spin_moment_within_a_sphere_μB": 6.99, "best_other_order_less_best_altermagnet_meV_per_magnetic_atom": -1.1}, "ground_state": {"method": "r²SCAN+rVV10", "program": "dft", "energy_above_hull_meV_per_atom": 0, "magnetic_order": "antiferromagnetic"}, "notes_on_the_results": {"notes": ["In the calculated order, spins are opposed in all of the Gd–Gd pairs at 4.28 Å and in all at 5.56 Å. The real crystal's pattern can be another.", "It isn't an altermagnet, since a translation takes one spin's atoms to the other's, which makes the two spins' bands the same at every k-point. Of the orders that were searched, the best altermagnet lies 1.1 meV per Gd higher. That compares the best order of each sort on the structure and k-points of the search's rougher runs, and so leaves out what each gains by relaxing.", "The remaining notes are on the crystal's structure and ground state.", "The ground state's band edges weren't searched for again with spin–orbit coupling, so its gap with that may be too wide."]}}